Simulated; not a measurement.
{"material": "P-4m2 AlGaAs₂(100) [zincblende (110)] on P-3m1 Mg₃Sb₂(0001)", "family": "junctions of semiconductors and insulators", "design": {"substrate": "Mg3Sb2", "film": "AlGaAs2", "fit": 1}, "method": "One abrupt interface between two stoichiometric slabs in vacuum, at 0 K, with the film strained to the substrate. Indices are on the axes of each space group's standard setting. Each crystal was relaxed beforehand in r²SCAN+rVV10 in VASP. The learned potential PET-MAD ranked its faces and endings, and with D3 chose the arrangement, and but for magnetic metals and some other magnets set the film's thinning and inner displacements and each slab's far face, which DFT holds as they are. r²SCAN+rVV10 in our DFT code (PAW, 480 eV, dipole correction) relaxed up to 6 Å on each side of the interface, and the same atoms of each slab alone, for up to three pairs of endings. The values are those of the pair with the highest work of separation less the cost of its two cuts, which is the potential's less what the bare slabs gain in DFT. Band edges are those of the unstrained bulk crystals in HSE06, plus any spin–orbit shift from r²SCAN in VASP, lined up by the atoms' potentials in each slab's middle, and followed to the interface along any field there.", "check_against_measurements": {"summary": "The valence offsets were compared with published measurements on 103 pairs, whatever face was measured, and the conduction offsets on 40, many of them derived from measured gaps. They were 0.91 and 0.93 eV off (root mean square). Half of the valence offsets were within 0.38 eV, but 19 missed by over 1 eV, and the worst by 3.9 eV. Sorted afterwards, those with a face that is said to be made neutral by a partly filled plane, or with a warning of a field, did no better than predicting no change, and those with a gap of over 6 eV were about 1.2 eV off. The work and the dipole are unchecked. About a fifth of the library was added after this comparison: most of its magnets, ordered alloys and semimetals, every crystal of over 24 atoms, and those with Pr, Nd or a noble gas.", "properties": {"valence offset": {"bar": "missed, with a mean error in a change of 0.92 eV, against a bar of 0.35 and 1.76 for predicting no change", "least_change_taken_as_resolved": "0.95 eV"}, "conduction offset": {"bar": "missed, with a mean error in a change of 0.70 eV, against a bar of 0.35 and 1.42 for predicting no change", "least_change_taken_as_resolved": "0.95 eV"}}}, "warnings": ["Under this face, AlGaAs₂'s ordered cell has planes with unlike shares of Ga and Al, where a random alloy's are alike. So its bare levels and the values belong to this ordering and ending, and needn't be the alloy's.", "AlGaAs₂ is a small ordered cell, which stands for a crystal whose mixed atoms are usually disordered. Its gap and band edges may differ from a random one's by a few tenths of an eV.", "Nothing tests how far the two crystals would react in time, or whether this interface could be grown. Other faces, endings or oxygen contents can give very different values."], "substrate": {"formula": "Mg3Sb2", "space_group": "P-3m1", "lattice_lengths_A": [4.559, 4.559, 7.203], "face": "(0001)", "cells_in_the_ending": 1, "outer_planes_before_relaxing": "Mg, Sb at 1.0 Å, Mg at 2.6 Å", "on_the_relaxed_bare_face": "each element's outermost atom lies at a depth of 0.0 Å for Mg and 0.7 Å for Sb", "hse06_gap_eV": 0.52, "r2scan_rvv10_gap_without_spin_orbit_coupling_eV": 0.54, "spin_orbit_coupling_included": true, "bare_ionisation_energy_eV": 3.57, "bare_electron_affinity_eV": 3.05}, "film": {"formula": "AlGaAs2", "space_group": "P-4m2", "lattice_lengths_A": [3.996, 3.996, 5.672], "face": "(100)", "cells_in_the_ending": 1, "outer_planes_before_relaxing": "AlAs, GaAs at 2.0 Å", "on_the_relaxed_bare_face": "each element's outermost atom lies at a depth of 0.0 Å for As, 0.7 Å for Al and 2.2 Å for Ga", "note": "The lattice lengths are the unstrained crystal's, and the bare levels the strained film's.", "hse06_gap_eV": 1.75, "r2scan_rvv10_gap_without_spin_orbit_coupling_eV": 1.46, "spin_orbit_coupling_included": true, "bare_ionisation_energy_eV": 5.4, "bare_electron_affinity_eV": 3.65}, "fit": "4 cells of AlGaAs₂(100) on 5 of Mg₃Sb₂(0001), with [010] along [1-100], in 90.0 Å² and 196 atoms; the film is strained by +0.5% and −1.2% in the plane and +0.1% along its normal", "values": {"valence_offset_eV": -0.31, "conduction_offset_eV": 0.92, "work_of_separation_J_per_m2": 0.93, "shortest_distance_across_A": 2.54, "interface_dipole_eV": 1.52, "alignment": "straddling (type I), with the lower conduction edge in Mg₃Sb₂ and the higher valence edge in Mg₃Sb₂"}, "standard_errors": {}, "definitions": {"valence_offset_eV": "The film's valence edge less the substrate's.", "conduction_offset_eV": "The film's conduction edge less the substrate's.", "work_of_separation_J_per_m2": "The energy to part the interface into two relaxed slabs, with the film still strained.", "shortest_distance_across_A": "The shortest distance between an atom of the substrate and one of the film.", "interface_dipole_eV": "How far joining raises the film's levels against the substrate's, from where a common vacuum level puts them."}, "search": ["the learned potential PET-MAD, with D3's dispersion, relaxed 32 placings of 2 pairs of endings, and has a work of separation of 0.99 J/m² for this one", "Mg₃Sb₂ ends, before relaxing and in one cell of its face, in Mg, Sb at 1.0 Å, Mg at 2.6 Å", "AlGaAs₂ ends, before relaxing and in one cell of its face, in AlAs, GaAs at 2.0 Å", "AlGaAs₂'s indices are on its ordered cell's axes, and its (100) is the (110) face of its parent zincblende"], "other_endings": ["in the same DFT with AlGaAs₂ ending in GaAs, AlAs at 2.0 Å, which ranks 0.14 J/m² behind: valence offset −0.63 eV, conduction offset +0.60 eV, dipole +1.29 eV and work of separation 0.79 J/m², with a bare ionisation energy of 5.49 eV for AlGaAs₂ and As–Mg nearest across (its joined cell's furthest atom, of Mg, moved 0.98 Å)"], "bonding": "shortest distance across 2.54 Å (As–Mg, the film's atom first); contacts within 1.17 times their covalent radii and 0.7 Å of both atoms' shortest: As–Mg 5.6 per nm² at 2.54–2.77 Å, Al–Sb 4.4 per nm² at 2.83–3.04 Å, Al–Mg 1.1 per nm² at 3.00 Å", "structure": {"cell_A": [[0.0, 7.897, 0.0], [-11.398, -3.948, 0.0], [0.0, 0.0, 64.0]], "symbols": "Mg Sb Mg Sb Mg Mg Sb Mg Sb Mg Mg Sb Mg Sb Mg Mg Sb Mg Sb Mg Mg Sb Mg Sb Mg Mg Sb Mg Sb Mg Mg Sb Mg Sb Mg Mg Sb Mg Sb Mg Mg Sb Mg Sb Mg Mg Sb Mg Sb Mg Mg Sb Mg Sb Mg Mg Sb Mg Sb Mg Mg Sb Mg Sb Mg Mg Sb Mg Sb Mg Mg Sb Mg Sb Mg Mg Sb Mg Sb Mg Mg Sb Mg Sb Mg Mg Sb Mg Sb Mg Mg Sb Mg Sb Mg Mg Sb Mg Sb Mg Ga As Al As Ga As Al As Ga As Al As Ga As Al As Ga As Al As Ga As Al As Ga As Al As Ga As Al As Ga As Al As Ga As Al As Ga As Al As Ga As Al As Ga As Al As Ga As Al As Ga As Al As Ga As Al As Ga As Al As Ga As Al As Ga As Al As Ga As Al As Ga As Al As Ga As Al As Ga As Al As Ga As Al As", "substrate_atoms": 100, "positions_from_the_learned_potential_A": [[-6.84, 1.32, 6.55], [-9.12, 2.64, 7.26], [-9.11, 0.0, 9.0], [-6.84, 1.32, 10.59], [-9.12, 2.63, 11.59], [-6.84, 1.32, 13.51], [-9.12, 2.63, 14.51], [-9.12, 0.0, 16.15], [-6.84, 1.32, 17.79], [-9.12, 2.63, 18.79], [-6.84, 1.32, 20.71], [-9.12, 2.63, 21.72], [-9.12, 0.0, 23.35], [-6.84, 1.32, 24.99], [-9.12, 2.63, 26.0], [-6.84, 1.32, 27.92], [-9.17, 2.62, 29.12], [-8.61, -0.0, 30.71], [-6.77, 1.36, 32.63], [-9.29, 2.91, 32.82], [-2.28, 1.32, 6.55], [-4.56, 2.64, 7.26], [-4.55, 0.0, 9.0], [-2.28, 1.32, 10.59], [-4.56, 2.63, 11.59], [-2.28, 1.32, 13.51], [-4.56, 2.63, 14.51], [-4.56, 0.0, 16.15], [-2.28, 1.32, 17.79], [-4.56, 2.63, 18.79], [-2.28, 1.32, 20.71], [-4.56, 2.63, 21.72], [-4.56, 0.0, 23.35], [-2.28, 1.32, 24.99], [-4.56, 2.63, 26.0], [-2.28, 1.32, 27.92], [-4.57, 2.57, 28.95], [-4.67, -0.08, 30.22], [-1.76, 1.57, 32.43], [-4.41, 2.86, 32.94], [-4.56, 5.27, 6.55], [-6.84, -1.31, 7.26], [-6.83, 3.95, 9.0], [-4.56, 5.26, 10.59], [-6.84, -1.32, 11.59], [-4.56, 5.26, 13.51], [-6.84, -1.32, 14.51], [-6.84, 3.95, 16.15], [-4.56, 5.26, 17.79], [-6.84, -1.32, 18.79], [-4.56, 5.26, 20.71], [-6.84, -1.32, 21.72], [-6.84, 3.95, 23.35], [-4.56, 5.26, 24.99], [-6.84, -1.32, 26.0], [-4.56, 5.26, 27.92], [-6.87, -1.31, 28.81], [-6.8, 3.93, 30.49], [-4.48, 5.29, 31.58], [-5.72, -1.12, 33.57], [-9.12, -2.63, 6.55], [-0.0, 2.64, 7.26], [-11.39, -3.94, 9.0], [-9.12, -2.63, 10.59], [0.0, 2.63, 11.59], [-9.12, -2.63, 13.51], [0.0, 2.63, 14.51], [0.0, 0.0, 16.15], [-9.12, -2.63, 17.79], [0.0, 2.63, 18.79], [-9.12, -2.63, 20.71], [0.0, 2.63, 21.72], [0.0, 0.0, 23.35], [-9.12, -2.63, 24.99], [0.0, 2.63, 26.0], [-9.12, -2.63, 27.92], [-11.37, -1.3, 29.0], [-0.21, 0.0, 30.48], [-8.26, -2.4, 32.4], [-10.71, -1.19, 33.22], [-0.0, 5.27, 6.55], [-2.28, 6.59, 7.26], [-2.27, 3.95, 9.0], [-11.4, 1.32, 10.59], [-2.28, 6.58, 11.59], [0.0, 5.26, 13.51], [-2.28, 6.58, 14.51], [-2.28, 3.95, 16.15], [0.0, 5.26, 17.79], [-2.28, 6.58, 18.79], [0.0, 5.26, 20.71], [-2.28, 6.58, 21.72], [-2.28, 3.95, 23.35], [0.0, 5.26, 24.99], [-2.28, 6.58, 26.0], [0.0, 5.26, 27.92], [-2.27, 6.6, 28.86], [-1.97, 4.08, 30.75], [-0.28, 5.37, 32.7], [-2.6, 6.88, 32.75], [-11.08, 3.31, 56.75], [-6.56, 5.28, 57.45], [-7.79, -2.62, 55.32], [-9.22, 3.31, 55.19], [-10.67, 3.3, 53.2], [-6.42, 5.28, 53.24], [-7.8, -2.62, 51.22], [-9.23, 3.31, 51.22], [-10.65, 3.29, 49.22], [-6.39, 5.26, 49.22], [-7.8, -2.62, 47.22], [-9.23, 3.31, 47.22], [-10.65, 3.29, 45.22], [-6.39, 5.26, 45.22], [-7.8, -2.62, 43.22], [-9.23, 3.31, 43.22], [-10.65, 3.29, 41.22], [-6.39, 5.26, 41.22], [-7.77, -2.63, 39.18], [-9.2, 3.29, 39.26], [-10.66, 3.28, 37.32], [-6.38, 5.28, 37.12], [-8.05, -2.61, 35.25], [-9.28, 3.24, 35.36], [-5.38, 3.31, 56.75], [-0.86, 5.28, 57.45], [-2.09, 5.28, 55.32], [-3.53, 3.31, 55.19], [-4.97, 3.3, 53.2], [-0.72, 5.28, 53.24], [-2.1, 5.28, 51.22], [-3.53, 3.31, 51.22], [-4.95, 3.29, 49.22], [-0.7, 5.26, 49.22], [-2.1, 5.28, 47.22], [-3.53, 3.31, 47.22], [-4.95, 3.29, 45.22], [-0.7, 5.26, 45.22], [-2.1, 5.28, 43.22], [-3.53, 3.31, 43.22], [-4.95, 3.29, 41.22], [-0.7, 5.26, 41.22], [-2.12, 5.26, 39.24], [-3.54, 3.29, 39.24], [-4.92, 3.32, 37.22], [-0.69, 5.27, 37.27], [-1.95, 5.26, 35.19], [-3.49, 3.36, 35.26], [-11.08, -0.64, 56.75], [-6.56, 1.34, 57.45], [-7.79, 1.33, 55.32], [-9.22, -0.64, 55.19], [-10.67, -0.65, 53.2], [-6.42, 1.33, 53.24], [-7.8, 1.33, 51.22], [-9.23, -0.64, 51.22], [-10.65, -0.66, 49.22], [-6.39, 1.31, 49.22], [-7.8, 1.33, 47.22], [-9.23, -0.64, 47.22], [-10.65, -0.66, 45.22], [-6.39, 1.31, 45.22], [-7.8, 1.33, 43.22], [-9.23, -0.64, 43.22], [-10.65, -0.66, 41.22], [-6.39, 1.31, 41.22], [-7.77, 1.32, 39.19], [-9.21, -0.66, 39.27], [-10.68, -0.65, 37.34], [-6.32, 1.31, 37.18], [-7.83, 1.31, 35.24], [-9.36, -0.6, 35.35], [-5.38, -0.64, 56.75], [-0.86, 1.34, 57.45], [-2.09, 1.33, 55.32], [-3.53, -0.64, 55.19], [-4.97, -0.65, 53.2], [-0.72, 1.33, 53.24], [-2.1, 1.33, 51.22], [-3.53, -0.64, 51.22], [-4.95, -0.66, 49.22], [-0.7, 1.31, 49.22], [-2.1, 1.33, 47.22], [-3.53, -0.64, 47.22], [-4.95, -0.66, 45.22], [-0.7, 1.31, 45.22], [-2.1, 1.33, 43.22], [-3.53, -0.64, 43.22], [-4.95, -0.66, 41.22], [-0.7, 1.31, 41.22], [-2.09, 1.32, 39.19], [-3.51, -0.65, 39.26], [-4.92, -0.68, 37.28], [-0.69, 1.31, 37.16], [-2.2, 1.33, 35.19], [-3.57, -0.71, 35.22]], "relaxed_positions_A": [[-6.84, 1.32, 6.55], [-9.12, 2.64, 7.26], [-9.11, 0.0, 9.0], [-6.84, 1.32, 10.59], [-9.12, 2.63, 11.59], [-6.84, 1.32, 13.51], [-9.12, 2.63, 14.51], [-9.12, 0.0, 16.15], [-6.84, 1.32, 17.79], [-9.12, 2.63, 18.79], [-6.84, 1.32, 20.71], [-9.12, 2.63, 21.72], [-9.12, 0.0, 23.35], [-6.84, 1.32, 24.99], [-9.12, 2.63, 26.0], [-6.84, 1.32, 27.92], [-9.15, 2.62, 29.08], [-8.57, 0.01, 30.74], [-6.76, 1.38, 32.64], [-9.31, 2.92, 32.86], [-2.28, 1.32, 6.55], [-4.56, 2.64, 7.26], [-4.55, 0.0, 9.0], [-2.28, 1.32, 10.59], [-4.56, 2.63, 11.59], [-2.28, 1.32, 13.51], [-4.56, 2.63, 14.51], [-4.56, 0.0, 16.15], [-2.28, 1.32, 17.79], [-4.56, 2.63, 18.79], [-2.28, 1.32, 20.71], [-4.56, 2.63, 21.72], [-4.56, 0.0, 23.35], [-2.28, 1.32, 24.99], [-4.56, 2.63, 26.0], [-2.28, 1.32, 27.92], [-4.58, 2.57, 28.92], [-4.69, -0.07, 30.26], [-1.78, 1.57, 32.41], [-4.4, 2.88, 32.97], [-4.56, 5.27, 6.55], [-6.84, -1.31, 7.26], [-6.83, 3.95, 9.0], [-4.56, 5.26, 10.59], [-6.84, -1.32, 11.59], [-4.56, 5.26, 13.51], [-6.84, -1.32, 14.51], [-6.84, 3.95, 16.15], [-4.56, 5.26, 17.79], [-6.84, -1.32, 18.79], [-4.56, 5.26, 20.71], [-6.84, -1.32, 21.72], [-6.84, 3.95, 23.35], [-4.56, 5.26, 24.99], [-6.84, -1.32, 26.0], [-4.56, 5.26, 27.92], [-6.86, -1.31, 28.79], [-6.77, 3.95, 30.52], [-4.47, 5.28, 31.59], [-5.74, -1.15, 33.59], [-9.12, -2.63, 6.55], [-0.0, 2.64, 7.26], [-11.39, -3.94, 9.0], [-9.12, -2.63, 10.59], [0.0, 2.63, 11.59], [-9.12, -2.63, 13.51], [0.0, 2.63, 14.51], [0.0, 0.0, 16.15], [-9.12, -2.63, 17.79], [0.0, 2.63, 18.79], [-9.12, -2.63, 20.71], [0.0, 2.63, 21.72], [0.0, 0.0, 23.35], [-9.12, -2.63, 24.99], [0.0, 2.63, 26.0], [-9.12, -2.63, 27.92], [-11.37, -1.31, 28.96], [-0.21, -0.03, 30.52], [-8.31, -2.4, 32.36], [-10.73, -1.2, 33.25], [-0.0, 5.27, 6.55], [-2.28, 6.59, 7.26], [-2.27, 3.95, 9.0], [-11.4, 1.32, 10.59], [-2.28, 6.58, 11.59], [0.0, 5.26, 13.51], [-2.28, 6.58, 14.51], [-2.28, 3.95, 16.15], [0.0, 5.26, 17.79], [-2.28, 6.58, 18.79], [0.0, 5.26, 20.71], [-2.28, 6.58, 21.72], [-2.28, 3.95, 23.35], [0.0, 5.26, 24.99], [-2.28, 6.58, 26.0], [0.0, 5.26, 27.92], [-2.26, 6.59, 28.84], [-1.96, 4.09, 30.76], [-0.27, 5.38, 32.68], [-2.59, 6.87, 32.77], [-11.06, 3.32, 56.78], [-6.54, 5.29, 57.48], [-7.77, -2.61, 55.35], [-9.2, 3.31, 55.22], [-10.65, 3.31, 53.23], [-6.4, 5.28, 53.27], [-7.78, -2.61, 51.25], [-9.21, 3.31, 51.25], [-10.63, 3.3, 49.25], [-6.37, 5.27, 49.25], [-7.78, -2.61, 47.25], [-9.21, 3.31, 47.25], [-10.63, 3.3, 45.25], [-6.37, 5.27, 45.25], [-7.78, -2.61, 43.25], [-9.21, 3.31, 43.25], [-10.63, 3.3, 41.25], [-6.37, 5.27, 41.25], [-7.77, -2.62, 39.21], [-9.19, 3.3, 39.28], [-10.65, 3.28, 37.34], [-6.38, 5.28, 37.14], [-8.06, -2.6, 35.26], [-9.27, 3.25, 35.38], [-5.36, 3.32, 56.78], [-0.84, 5.29, 57.48], [-2.07, 5.29, 55.35], [-3.51, 3.31, 55.22], [-4.95, 3.31, 53.23], [-0.7, 5.28, 53.27], [-2.09, 5.28, 51.25], [-3.51, 3.31, 51.25], [-4.93, 3.3, 49.25], [-0.68, 5.27, 49.25], [-2.09, 5.28, 47.25], [-3.51, 3.31, 47.25], [-4.93, 3.3, 45.25], [-0.68, 5.27, 45.25], [-2.09, 5.28, 43.25], [-3.51, 3.31, 43.25], [-4.93, 3.3, 41.25], [-0.68, 5.27, 41.25], [-2.11, 5.26, 39.27], [-3.53, 3.29, 39.26], [-4.92, 3.33, 37.25], [-0.68, 5.28, 37.29], [-1.95, 5.26, 35.21], [-3.49, 3.37, 35.3], [-11.06, -0.63, 56.78], [-6.54, 1.34, 57.48], [-7.77, 1.34, 55.35], [-9.2, -0.64, 55.22], [-10.65, -0.64, 53.23], [-6.4, 1.34, 53.27], [-7.78, 1.34, 51.25], [-9.21, -0.64, 51.25], [-10.63, -0.65, 49.25], [-6.37, 1.32, 49.25], [-7.78, 1.34, 47.25], [-9.21, -0.64, 47.25], [-10.63, -0.65, 45.25], [-6.37, 1.32, 45.25], [-7.78, 1.34, 43.25], [-9.21, -0.64, 43.25], [-10.63, -0.65, 41.25], [-6.37, 1.32, 41.25], [-7.76, 1.32, 39.21], [-9.2, -0.65, 39.29], [-10.66, -0.64, 37.35], [-6.3, 1.31, 37.19], [-7.82, 1.32, 35.26], [-9.35, -0.58, 35.35], [-5.36, -0.63, 56.78], [-0.84, 1.34, 57.48], [-2.07, 1.34, 55.35], [-3.51, -0.64, 55.22], [-4.95, -0.64, 53.23], [-0.7, 1.34, 53.27], [-2.09, 1.34, 51.25], [-3.51, -0.64, 51.25], [-4.93, -0.65, 49.25], [-0.68, 1.32, 49.25], [-2.09, 1.34, 47.25], [-3.51, -0.64, 47.25], [-4.93, -0.65, 45.25], [-0.68, 1.32, 45.25], [-2.09, 1.34, 43.25], [-3.51, -0.64, 43.25], [-4.93, -0.65, 41.25], [-0.68, 1.32, 41.25], [-2.08, 1.33, 39.21], [-3.5, -0.65, 39.28], [-4.91, -0.69, 37.31], [-0.68, 1.31, 37.18], [-2.2, 1.34, 35.2], [-3.56, -0.71, 35.24]], "largest_force_eV_per_A": 0.051}, "run_times": ["structure search with the learned potential PET-MAD and D3 (196 atoms): 450 s on 16 vCPUs (AMD EPYC).", "r²SCAN+rVV10 potentials and edges of a bulk crystal in our DFT code, 2 runs (4 to 5 atoms): 7 to 9 s each on 16 vCPUs (AMD EPYC, Intel Xeon).", "HSE06 band edges of a bulk crystal in our DFT code, 2 runs (4 to 5 atoms): 8 to 9 s each on 16 vCPUs (AMD EPYC).", "r²SCAN+rVV10 relaxation of a slab in our DFT code, 5 runs (96 to 196 atoms): 51 to 352 s each on 16 vCPUs (AMD EPYC, Intel Xeon).", "r²SCAN+rVV10 single point of a slab in our DFT code, 5 runs (96 to 196 atoms): 80 to 471 s each on 16 vCPUs (AMD EPYC)."]}